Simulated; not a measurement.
{"property": "how strain changes a point defect's energies", "host": "α-Al2O3", "formula": "Al2O3", "defect": "C on a site of Al paired with F on a site of O", "symbol": "C_Al–F_O", "method": "Plane-wave PAW DFT, in a supercell of 190 sites with one k-point away from Γ, Gaussian smearing of 0.01 eV and no symmetry, at 0 K and without vibrations, dispersion or spin–orbit coupling. Each charge starts from its own lowest site, structure and spin, which a search of many sites, rebonded shapes and random moves had found in r²SCAN and HSE06, without strain and with an older build. HSE06 relaxed the atoms to 0.005 eV/Å without strain, and to 0.01 at each strain of the series. DD-r²SCAN and r²SCAN each moved the atoms again, without strain. Each method has its own lattice and elastic constants, and its cutoff's middle is 510 eV in HSE06, 570 eV in DD-r²SCAN and 570 eV in r²SCAN. DD-r²SCAN is a dielectric-dependent global hybrid on r²SCAN, whose 32.2% of exact exchange is the inverse of r²SCAN's optical permittivity. G₀W₀ gives only the slope of the host's gap, on r²SCAN's orbitals and lattice and among 4×4×4 k-points. Each relaxed cell was searched for lower electronic states, with an open shell's net spin held. A strained one starts from the unstrained structure and magnetic order, so another form may come lower under strain. Dipoles come from the stress less the perfect supercell's, averaged over the defect's own symmetry. Charged formation energies have Kumagai and Oba's correction, with r²SCAN's static permittivity and its slope in the strain. Their dipoles take the band edge's own slope, in place of the program's estimated offset.", "known_error": "Against measurements, and as a share of their mean size, HSE06 missed the volumes of 12 dopants in Si, Ge, GaAs and diamond by 20% on average, the pressure shifts of 16 levels in Si, Ge, GaAs and InP by 19%, and the traceless dipoles of 6 defects in Si and diamond by 26%, with every clear sign right. Most of those levels' shifts are largely the band's own. No other host was checked, and so no oxide or nitride.", "definitions": "Strain and stress are positive in tension. The conventional cell's a lies along x and its b in the plane of x and y, and tensors are listed as xx, yy, zz, yz, xz and xy. The elastic dipole is minus the formation energy's slope in the strain, with the atoms' chemical potentials fixed. The relaxation volume is that energy's slope in the pressure, where 1 Å³ is 6.24 meV/GPa. It's the crystal's change of volume at a fixed number of sites. An atom's listed neighbours are only its nearest, and may leave out bonds that are over about a tenth longer. A charged defect's values depend on where its electrons go, and have the Fermi level tied to the valence band's top unless they name the conduction band. Where a strain splits either edge, dipoles and slopes take its mean, while the series takes the highest valence state and the lowest conduction one. Under biaxial strain the crystal is a film on the named plane with a free face, and under uniaxial stress a bar along the named direction with free sides, both by linear elasticity. Slopes are for the printed orientation under each equivalent plane or direction. The series takes at each sign the one that lowers the energy most, as if the defect could turn. Each charge is oriented and turned by itself, so the difference of two charges' printed slopes needn't be a level's. The values hold only for the printed form and its copies under the host's symmetry. Any form on an unlike site or along an unlike bond wasn't strained, though it can lie close in energy and have slopes of the other sign.", "notes": ["By the search it can also take the charge -4, -3 and +3, at which it wasn't strained.", "All the methods share a supercell and k-point that needn't have the host's symmetry. Where an unpaired electron has nearly equal orbitals to choose from, that can pick one or turn the dipole."], "host_crystal": {"space_group": "R-3c", "a_b_c_Å": {"HSE06": [4.753, 4.753, 12.98], "DD-r²SCAN": [4.719, 4.719, 12.89], "r²SCAN": [4.759, 4.759, 12.996]}, "volume_per_atom_Å3": {"HSE06": 8.46, "DD-r²SCAN": 8.29, "r²SCAN": 8.5}, "bulk_modulus_GPa": {"HSE06": 258, "DD-r²SCAN": 277, "r²SCAN": 255}, "elastic_constants_in_HSE06_GPa": {"C11": 500, "C12": 166, "C13": 121, "C14": 21, "C24": -21, "C33": 503, "C44": 150, "C56": 21, "C66": 167}, "band_gap_eV": {"HSE06": 8.17, "DD-r²SCAN": 10.51, "r²SCAN": 7.15}, "gap_under_pressure_meV_per_GPa": {"HSE06": 51.3, "DD-r²SCAN": 50.2, "r²SCAN": 49.6, "G₀W₀": 56.8}, "dipole_to_add_per_unit_charge_for_the_conduction_band_in_HSE06_eV": [17.6, 17.6, 5.3, 0.0, 0.0, 0.0]}, "states": [{"charge": 2, "net_spin_μB": 0, "structure_in_HSE06": {"point_group_within_0.1_Å": "1", "in_words": "One C lies between the sites, with 3 O at 1.29 Å. One F has 2 Al at 1.85 to 1.88 Å and 1 Al at 2.12 Å, and lies 0.18 Å from a site of O, which in the perfect crystal has 4 neighbours at a mean 1.91 Å. A site of Al, which in the perfect crystal has 6 neighbours at a mean 1.91 Å, is empty, with 3 O at 1.54 to 1.56 Å, 2 O at 2.08 to 2.10 Å and 1 F at 2.13 Å from its middle. The host's other largest moves are O by 0.39 Å, O by 0.38 Å and O by 0.36 Å.", "nearest_atoms_Å": ["C 0.27 -0.47 1.03", "F -0.53 0.94 -1.21", "O -1.02 -0.46 1.03", "O 0.91 -1.58 1.06", "O 0.90 0.66 1.03", "Al 0.23 2.36 -0.30", "Al -2.19 0.91 -2.07", "O 1.77 -0.48 -1.27", "O -0.51 -1.78 -1.28", "Al 0.32 -0.58 -2.43"]}, "Bader_charges_and_volumes_in_HSE06": "C +2.39 e and 2.5 Å³; F -0.93 e and 10.8 Å³; the perfect host's Al +2.59 e and 3.1 Å³; the perfect host's O -1.72 e and 12.0 Å³", "elastic_dipole_eV": {"HSE06": [-5.4, -3.7, 22.9, 2.2, 0.1, -0.1], "DD-r²SCAN": [-6.3, -4.5, 22.9, 2.2, 0.1, 0.0], "r²SCAN": [-5.5, -3.8, 22.8, 2.2, 0.1, 0.0]}, "relaxation_volume_Å3": {"HSE06": 3.3, "DD-r²SCAN": 2.7, "r²SCAN": 3.2}, "relaxation_volume_with_the_Fermi_level_at_the_conduction_band_Å3": {"HSE06": 19.7, "DD-r²SCAN": 18.8, "r²SCAN": 19.1}, "slopes_of_the_formation_energy": {"meV_per_%_of_biaxial_strain": {"(0 0 1)": {"HSE06": 202, "DD-r²SCAN": 219, "r²SCAN": 200}}, "meV_per_%_of_strain_under_uniaxial_stress": {"[1 0 0]": {"HSE06": 86, "DD-r²SCAN": 93, "r²SCAN": 86}, "[0 1 0]": {"HSE06": 62, "DD-r²SCAN": 69, "r²SCAN": 63}, "[1 1 0]": {"HSE06": 64, "DD-r²SCAN": 70, "r²SCAN": 63}}}}, {"charge": 1, "net_spin_μB": 1, "structure_in_HSE06": {"point_group_within_0.04_Å": "1", "in_words": "One C lies between the sites, with 3 O at 1.38 to 1.39 Å. One F has 2 Al at 1.84 to 1.87 Å and 1 Al at 2.10 Å, and lies 0.17 Å from a site of O, which in the perfect crystal has 4 neighbours at a mean 1.91 Å. A site of Al, which in the perfect crystal has 6 neighbours at a mean 1.91 Å, is empty, with 3 O at 1.62 to 1.63 Å, 2 O at 2.09 to 2.11 Å and 1 F at 2.13 Å from its middle. The host's other largest moves are O by 0.30 Å. The largest moments, in μB, are 0.54 on C.", "nearest_atoms_Å": ["C 0.27 -0.46 1.20", "F -0.53 0.92 -1.30", "O -1.10 -0.50 0.97", "O 0.99 -1.61 0.99", "O 0.90 0.76 0.97", "Al 0.26 2.29 -0.35", "Al -2.19 0.91 -2.15", "O 1.77 -0.45 -1.36", "Al 0.33 -0.57 -2.50", "O -0.50 -1.78 -1.38"]}, "Bader_charges_and_volumes_in_HSE06": "C +1.63 e and 4.2 Å³; F -0.93 e and 10.8 Å³", "elastic_dipole_eV": {"HSE06": [-8.4, -7.0, 14.5, 2.1, 0.0, 0.2], "DD-r²SCAN": [-9.3, -7.9, 14.5, 2.1, 0.0, 0.3], "r²SCAN": [-8.5, -7.1, 14.4, 2.0, 0.0, 0.2]}, "relaxation_volume_Å3": {"HSE06": 0.1, "DD-r²SCAN": -0.2, "r²SCAN": 0.1}, "relaxation_volume_with_the_Fermi_level_at_the_conduction_band_Å3": {"HSE06": 8.4, "DD-r²SCAN": 7.8, "r²SCAN": 8.0}, "slopes_of_the_formation_energy": {"meV_per_%_of_biaxial_strain": {"(0 0 1)": {"HSE06": 224, "DD-r²SCAN": 242, "r²SCAN": 223}}, "meV_per_%_of_strain_under_uniaxial_stress": {"[1 0 0]": {"HSE06": 92, "DD-r²SCAN": 99, "r²SCAN": 92}, "[0 1 0]": {"HSE06": 74, "DD-r²SCAN": 82, "r²SCAN": 75}, "[1 1 0]": {"HSE06": 70, "DD-r²SCAN": 76, "r²SCAN": 70}}}}, {"charge": 0, "net_spin_μB": 0, "structure_in_HSE06": {"point_group_within_0.1_Å": "1", "in_words": "One C lies between the sites, with 3 O at 1.47 to 1.49 Å and 1 Al at 2.10 Å. One F has 2 Al at 1.84 to 1.86 Å and 1 Al at 2.09 Å, and lies 0.16 Å from a site of O, which in the perfect crystal has 4 neighbours at a mean 1.91 Å. A site of Al, which in the perfect crystal has 6 neighbours at a mean 1.91 Å, is empty, with 3 O at 1.68 to 1.71 Å, 2 O at 2.09 to 2.11 Å and 1 F at 2.12 Å from its middle. The host's other largest moves are Al by 0.32 Å.", "nearest_atoms_Å": ["C 0.27 -0.46 1.41", "F -0.53 0.92 -1.40", "O -1.12 -0.52 0.93", "O 1.03 -1.63 0.94", "O 0.90 0.81 0.94", "Al 0.26 2.26 -0.43", "Al -2.19 0.91 -2.26", "O 1.76 -0.44 -1.47", "Al 0.27 -0.46 3.52", "Al 0.33 -0.56 -2.61", "O -0.48 -1.77 -1.49"]}, "Bader_charges_and_volumes_in_HSE06": "C +0.85 e and 5.4 Å³; F -0.93 e and 10.9 Å³", "elastic_dipole_eV": {"HSE06": [-1.6, -0.2, 6.2, 2.1, 0.0, 0.2], "DD-r²SCAN": [-2.0, -0.7, 5.7, 2.1, 0.0, 0.3], "r²SCAN": [-1.5, -0.1, 5.8, 2.0, 0.0, 0.3]}, "relaxation_volume_Å3": {"HSE06": 1.0, "DD-r²SCAN": 0.7, "r²SCAN": 1.0}, "slopes_of_the_formation_energy": {"meV_per_%_of_biaxial_strain": {"(0 0 1)": {"HSE06": 48, "DD-r²SCAN": 54, "r²SCAN": 43}}, "meV_per_%_of_strain_under_uniaxial_stress": {"[1 0 0]": {"HSE06": 29, "DD-r²SCAN": 32, "r²SCAN": 28}, "[0 1 0]": {"HSE06": 13, "DD-r²SCAN": 16, "r²SCAN": 12}, "[1 1 0]": {"HSE06": 8, "DD-r²SCAN": 10, "r²SCAN": 5}}}}], "levels": [{"transition": "(+2/+1)", "above_the_valence_band_eV": {"HSE06": 4.37, "DD-r²SCAN": 5.26, "r²SCAN": 3.47}, "growth_of_its_distance_from_the_valence_band_meV_per_GPa": {"HSE06": -19, "DD-r²SCAN": -18, "r²SCAN": -20}, "growth_of_its_distance_from_the_conduction_band_meV_per_GPa": {"HSE06": 71, "DD-r²SCAN": 69, "r²SCAN": 69}}, {"transition": "(+1/0)", "above_the_valence_band_eV": {"HSE06": 4.73, "DD-r²SCAN": 6.03, "r²SCAN": 3.95}, "growth_of_its_distance_from_the_valence_band_meV_per_GPa": {"HSE06": 6, "DD-r²SCAN": 6, "r²SCAN": 6}, "growth_of_its_distance_from_the_conduction_band_meV_per_GPa": {"HSE06": 46, "DD-r²SCAN": 45, "r²SCAN": 44}}], "agreement_of_the_methods": "Each of the defect's volumes and slopes has 3 methods. Of the 20 that aren't close to zero, they agree on every sign, and their range is a median 9% of the largest size. They agree on the order of the charges' volumes.", "series_in_HSE06": {"hydrostatic_pressure": {"volume_change_%": [-1.5, 0.0, 1.5], "pressure_GPa": [3.99, 0.0, -3.74], "band_gap_eV": [8.369, 8.17, 7.973], "charge_+2": {"change_in_formation_energy_meV": [74, 0, -87], "the_same_at_the_conduction_band_meV": [472, 0, -481], "mean_distance_from_C_to_its_3_nearest_O_Å": [1.288, 1.29, 1.291], "mean_distance_from_F_to_its_2_nearest_Al_Å": [1.855, 1.863, 1.871]}, "charge_+1": {"change_in_formation_energy_meV": [-1, 0, -10], "the_same_at_the_conduction_band_meV": [198, 0, -207], "mean_distance_from_C_to_its_3_nearest_O_Å": [1.383, 1.385, 1.387], "mean_distance_from_F_to_its_2_nearest_Al_Å": [1.847, 1.856, 1.865]}, "charge_0": {"change_in_formation_energy_meV": [19, 0, -31], "mean_distance_from_C_to_its_3_nearest_O_Å": [1.478, 1.481, 1.483], "mean_distance_from_F_to_its_2_nearest_Al_Å": [1.844, 1.853, 1.862]}, "(+2/+1)_above_the_valence_band_eV": [4.3, 4.375, 4.452], "(+1/0)_above_the_valence_band_eV": [4.754, 4.734, 4.713]}, "biaxial_strain_on_(0 0 1)": {"strain_%": [-2.0, -1.0, 0.0, 1.0, 2.0], "stress_GPa": [-13.01, -6.29, 0.0, 5.88, 11.37], "volume_change_per_unit_strain": 1.52, "band_gap_eV": [8.594, 8.408, 8.17, 7.843, 7.519], "rise_of_the_valence_top_beyond_its_mean_slope_meV": [222, 88, 0, -2, -6], "charge_+2": {"change_in_formation_energy_meV": [-5, -39, 0, 181, 330], "the_same_at_the_conduction_band_meV": [843, 437, 0, -473, -972], "mean_distance_from_C_to_its_3_nearest_O_Å": [1.285, 1.287, 1.29, 1.292, 1.293], "mean_distance_from_F_to_its_2_nearest_Al_Å": [1.843, 1.853, 1.863, 1.873, 1.881]}, "charge_+1": {"change_in_formation_energy_meV": [-274, -148, 0, 208, 386], "the_same_at_the_conduction_band_meV": [150, 90, 0, -119, -265], "mean_distance_from_C_to_its_3_nearest_O_Å": [1.376, 1.381, 1.385, 1.389, 1.393], "mean_distance_from_F_to_its_2_nearest_Al_Å": [1.836, 1.846, 1.856, 1.866, 1.875]}, "charge_0": {"change_in_formation_energy_meV": [-138, -58, 0, 37, 52], "mean_distance_from_C_to_its_3_nearest_O_Å": [1.468, 1.475, 1.481, 1.486, 1.492], "mean_distance_from_F_to_its_2_nearest_Al_Å": [1.832, 1.843, 1.853, 1.863, 1.873]}, "(+2/+1)_above_the_valence_band_eV": [4.105, 4.266, 4.375, 4.401, 4.43], "(+1/0)_above_the_valence_band_eV": [4.87, 4.824, 4.734, 4.563, 4.4], "notes": ["At +2%, the two levels of the charge +1 are in reverse order, so it isn't stable at any Fermi level there."]}, "uniaxial_stress_along_[1 0 0]_unless_another_is_named": {"strain_%": [-1.0, 0.0, 1.0], "stress_GPa": [-4.3, 0.0, 4.23], "volume_change_per_unit_strain": 0.53, "band_gap_eV": [8.242, 8.17, 8.053], "rise_of_the_valence_top_beyond_its_mean_slope_meV": [40, 0, 0], "charge_+2": {"direction": ["[1 0 0]", null, "[0 1 0]"], "change_in_formation_energy_meV": [-12, 0, 52], "the_same_at_the_conduction_band_meV": [132, 0, -182], "mean_distance_from_C_to_its_3_nearest_O_Å": [1.289, 1.29, 1.29], "mean_distance_from_F_to_its_2_nearest_Al_Å": [1.855, 1.863, 1.859]}, "charge_+1": {"direction": ["[1 0 0]", null, "[1 1 0]"], "change_in_formation_energy_meV": [-56, 0, 65], "the_same_at_the_conduction_band_meV": [16, 0, -52], "mean_distance_from_C_to_its_3_nearest_O_Å": [1.384, 1.385, 1.387], "mean_distance_from_F_to_its_2_nearest_Al_Å": [1.848, 1.856, 1.861]}, "charge_0": {"direction": ["[1 0 0]", null, "[1 1 0]"], "change_in_formation_energy_meV": [-34, 0, 4], "mean_distance_from_C_to_its_3_nearest_O_Å": [1.479, 1.481, 1.483], "mean_distance_from_F_to_its_2_nearest_Al_Å": [1.845, 1.853, 1.859]}, "(+2/+1)_above_the_valence_band_eV": [4.331, 4.375, 4.388], "(+1/0)_above_the_valence_band_eV": [4.756, 4.734, 4.673]}}, "run_times": ["HSE06 relaxation and search for lower states of the perfect supercell, in the DFT code (190 atoms): 35 s on one H200.", "HSE06 relaxation and search for lower states, in the DFT code, 3 runs (190 atoms): 23 to 24 s each on one H200.", "HSE06 relaxations and searches for lower states under strain of the perfect supercell, in the DFT code (190 atoms): 43 s on one H100.", "HSE06 relaxations and searches for lower states under strain of the perfect supercell, in the DFT code, 4 runs (190 atoms): 38 to 74 s each on one H200.", "HSE06 relaxations and searches for lower states under strain, in the DFT code, 3 runs (190 atoms): 22,725 to 23,562 s each on 8 vCPUs (Intel Xeon).", "DD-r²SCAN relaxation and search for lower states of the perfect supercell, in the DFT code (190 atoms): 36 s on one H200.", "DD-r²SCAN relaxation and search for lower states, in the DFT code, 3 runs (190 atoms): 1,255 to 2,234 s each on 16 vCPUs (AMD EPYC, Intel Xeon).", "r²SCAN relaxation and search for lower states of the perfect supercell, in the DFT code (190 atoms): 118 s on 8 vCPUs (AMD EPYC).", "r²SCAN relaxation and search for lower states, in the DFT code, 3 runs (190 atoms): 99 to 546 s each on 8 vCPUs (AMD EPYC, Intel Xeon)."]}